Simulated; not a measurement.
{"what": "One Ar atom of 25 eV hits bare W(110), after adding 14.2 F per nm², along the normal, as an ion from a plasma would", "aimed_at": "a point 0.1 Å from the highest atom, which is F", "series": "Other records change one of the energy, the projectile, the angle, the aim and the surface.", "method": "Born–Oppenheimer dynamics on r²SCAN forces from plane-wave PAW DFT in VASP, at a cutoff of 400 eV, with the PAW files W_sv_GW, F_GW_new and Ar_GW, the Γ point, Gaussian smearing of 0.2 eV and no dipole correction. Our script moved the atoms by velocity Verlet, with a varying time step. The slab was relaxed in r²SCAN, to forces of 0.04 eV/Å, and starts at rest, with no thermal or zero-point motion. The Ar arrives as a neutral atom with 25 eV far from the surface, and stands for an ion that has been neutralised on its way in. The atoms at the slab's back are on weak springs, with friction and a mass of at least 16 daltons, so that they take up the shock as a deep solid would. Atoms over 5.4 Å to the side of the first contact have a weaker friction, which takes up what would have spread sideways, unless the projectile has touched them or they're off their sites. Spin-polarised states are tried as atoms come loose, but only for H and for those with two or more unpaired electrons when free, and not always for fast ones, which can be taken out from 1 Å beyond a bond's length. If a trial's state is lower, and the atom or group that gains the moment is loose, that gets the difference back as motion, having been pulled back by too high a state. Otherwise the difference is lost. Whatever comes clear of the slab is taken out of the cell, and its energy is corrected for the rest of its way by calculating it and the slab apart. The run ends 60 fs after the last atom had 1 eV or was on its way out, or at a limit of time or steps. It goes on for up to 510 fs after the hardest collision while a halogen, or a projectile heavier than He, is driven in and most of the energy is potential, since it may then rebound. If a bond has changed, an atom other than H is over 2 Å from its place, or the slab has gained or lost an atom, it's then relaxed with its back held, which is a sudden quench.", "surface": "The slab was cut from the bulk crystal, with 5 atomic layers. The lowest 2 are held at the bulk's places. The modified layer is the lowest of 24,953 structures that a search on learned potentials tried, of which r²SCAN+rVV10 in our DFT code relaxed and ranked the best. It needn't be the form that a plasma leaves. For this impact it was repeated sideways, to 2.17 times the area. The cell is W₁₃₀F₂₆, over 184 Å², and 10.6 Å thick. Here only 26 atoms count as its back, and the rest are free. Before the impact, as judged by distance, 26 of the cell's 26 F atoms are already bonded to the host.", "known_errors": "This is one trajectory, and no yield or mean. The first collision changes smoothly with the aim and the energy, but what leaves and what damage stays can change wholly with a shift of a few tenths of an Å, as a real surface's vibrations would bring. The surface is undamaged, where one under a plasma is soon disordered. The electrons stay in their ground state, so an ion's neutralisation energy and any heating of the electrons are left out. Along the part of its path that lies no more than 1 Å outside the slab, Lindhard and Scharff's formula puts the projectile's loss to them at 0.2 eV (under 1% of its energy), which is only a rough guide for so slow an atom. The usual cells' sizes and frictions were tested with the learned potential NEP89 and a ZBL repulsion, on 780 impacts of Ar at 25 to 75 eV on 13 surfaces, against cells of about 800 to 1,500 atoms, which for the amorphous ones were wider but no deeper. The projectile's fate was the same in 97%, and the energy that it kept differed by a mean 0.4% of the impact's. Where either cell lost an atom off its top, both lost as many in about 70%. The counts of broken bonds differed by 28% of their mean. This sort of impact hasn't been checked against measurements.", "depths": "Depths count down from the host's top, which is the highest atom of its own elements in the slab at rest, outside any loose molecule, and are negative above that. Bonds are judged by distance.", "first_atoms_near_the_line_of_flight_in_r²SCAN": [{"atom": "F", "depth_Å": -1.58, "off_the_line_by_Å": 0.08, "bonded_to": "2 W", "its_shortest_bond_Å": 2.06, "Bader_charge_e": -0.68}, {"atom": "W", "depth_Å": 0.0, "off_the_line_by_Å": 1.37, "bonded_to": "10 W and 3 F", "its_shortest_bond_Å": 2.06, "Bader_charge_e": 0.69}, {"atom": "W", "depth_Å": 0.0, "off_the_line_by_Å": 1.38, "bonded_to": "10 W and 3 F", "its_shortest_bond_Å": 2.06, "Bader_charge_e": 0.68}, {"atom": "W", "depth_Å": 2.35, "off_the_line_by_Å": 1.03, "bonded_to": "14 W", "its_shortest_bond_Å": 2.65, "Bader_charge_e": 0.07}], "outcome_in_r²SCAN": "The Ar is reflected, and keeps 1.38 eV (5.5% of its energy). Nothing else leaves within 371 fs. No bond is left broken or new.", "the_trajectory_in_r²SCAN": {"fs": 371, "steps": 139, "the_projectile's_greatest_depth_Å": -2.31, "its_closest_approaches_Å": {"F": 1.52, "W": 2.82}, "what_came_clear": [{"what": "Ar", "through": "the top", "clear_after_fs": 181, "kinetic_energy_far_away_eV": 1.38, "degrees_from_the_normal": 40, "turned_by_degrees": 140, "cost_of_the_rest_of_its_way_when_taken_out_eV": 0.02}], "greatest_kinetic_energy_of_one_of_the_slab's_atoms_eV": {"W": {"in_the_trajectory": 7.25, "from_a_head-on_collision_of_two_free_atoms": 14.66}, "F": {"in_the_trajectory": 9.29, "from_a_head-on_collision_of_two_free_atoms": 21.84}}, "where_the_energy_is_at_the_end_eV": {"the_motion_of_all_that_left": 1.38, "the_motion_of_all_that_stayed": 5.32, "potential_energy": 8.32, "taken_up_by_friction": 9.93, "lost_by_the_total's_error": 0.07}, "some_steps": {"columns": ["fs", "the projectile's depth, Å", "its kinetic energy, eV", "its nearest atom, Å", "the slab's kinetic energy, eV", "the potential energy, eV"], "rows": [[1.2, -4.8, 25.01, "F 3.22", 0.0, -0.01], [7.1, -4.15, 24.86, "F 2.57", 0.0, 0.14], [13.0, -3.51, 22.92, "F 1.95", 0.08, 1.97], [20.5, -2.83, 10.17, "F 1.52", 4.6, 10.23], [21.8, -2.74, 7.47, "F 1.53", 6.69, 10.82], [48.7, -2.34, 0.57, "F 2.20", 18.62, 5.73], [79.3, -2.72, 1.13, "F 2.61", 10.93, 12.87], [106.2, -3.17, 1.34, "F 2.83", 9.13, 13.93], [132.3, -3.67, 1.37, "F 2.95", 6.35, 15.35], [158.2, -4.18, 1.4, "F 3.29", 7.25, 13.12], [200.7, null, null, null, 8.01, 11.0], [370.7, null, null, null, 5.32, 8.32]]}}, "the_hardest_collision": {"about": "The step with the greatest force on the projectile, before anything had left. Its potential energy counts from the slab at rest and the projectile far away, and is a single point in each method on r²SCAN's structures. ", "fs": 21.8, "depth_Å": -2.74, "nearest_atom": "F", "distance_Å": 1.53, "r²SCAN_force_eV_per_Å": 30.1, "the_projectile's_kinetic_energy_eV": 7.47, "potential_energy_eV": {"r²SCAN": 10.82, "r²SCAN+rVV10": 10.63, "PBEsol": 10.24, "RPBE": 11.33}, "the_methods'_spread": "1.09 eV, which is 4% of the impact's energy"}, "starting_structure": {"about": "36 atoms at and beneath the first contact, relaxed in r²SCAN. All places are in Cartesian Å, with x and y from the aim, and z from the host's top. The line of flight crosses x = y = 0 at z = 1.58.", "cell": [[-2.86, 13.48, 0.0], [-11.915, -8.088, 0.0], [0.0, 0.0, 24.6]], "atoms": ["F -0.08 -0.03 1.58", "F -0.54 -2.73 1.58", "F 0.41 2.66 1.58", "F -2.05 1.47 1.26", "F -1.58 4.15 1.26", "F 2.25 -3.92 1.26", "F -3.00 -3.93 1.26", "F -2.50 -1.23 1.25", "F 2.75 -1.23 1.26", "F 3.21 1.47 1.26", "W -0.40 -1.31 0.00", "W 0.08 1.38 0.00", "W -0.87 -4.01 0.00", "W 0.56 4.08 -0.01", "W 4.84 -1.31 0.00", "W -5.16 1.38 0.00", "W 2.31 0.17 -0.23", "W 1.83 -2.53 -0.23", "W -2.46 2.86 -0.23", "W -3.41 -2.53 -0.23", "W -2.94 0.16 -0.23", "W 2.78 2.86 -0.23", "W -1.46 0.78 -2.28", "W -1.94 -1.91 -2.28", "W -0.99 3.48 -2.28", "W 3.30 -1.91 -2.28", "W 3.78 0.78 -2.28", "W 0.89 -0.53 -2.35", "W 1.36 2.16 -2.35", "W 0.41 -3.23 -2.35", "W -4.35 -0.53 -2.35", "W -3.88 2.16 -2.35", "W 2.34 0.13 -4.56", "W -2.90 0.13 -4.56", "W -0.53 -1.20 -4.57", "W -0.05 1.50 -4.57"]}, "run_times": ["r²SCAN relaxation in VASP (156 atoms): 6,929 s on 32 vCPUs (AMD EPYC).", "single points of a free atom or molecule in VASP, in several spin states (r²SCAN) (1 atoms): 32 s on 16 vCPUs (AMD EPYC).", "a leg of a r²SCAN trajectory in VASP, 5 runs (157 atoms): 10,534 to 13,888 s each on 32 vCPUs (AMD EPYC, Intel Xeon).", "single points in VASP (r²SCAN, r²SCAN+rVV10, PBEsol, RPBE), 2 runs (156 to 157 atoms): 1,920 to 2,631 s each on 32 vCPUs (Intel Xeon).", "single points of a free atom or molecule in VASP, in several spin states (r²SCAN, r²SCAN+rVV10, PBEsol, RPBE) (1 atoms): 54 s on 16 vCPUs (AMD EPYC).", "r²SCAN relaxation in VASP, after an impact (156 atoms): 12,935 s on 32 vCPUs (AMD EPYC).", "r²SCAN single point in VASP, with Bader's charges by critic2 (156 atoms): 2,187 s on 32 vCPUs (Intel Xeon)."]}